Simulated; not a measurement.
{"reaction": "CrO2Cl2 + Si2H6 → Cr(SiH3O)2Cl2", "what": "[3+2] addition in the gas: the Si–SiH3 bond of Si2H6 splits between two oxo ligands, which reduces the Cr.", "about": "One reaction of two uncharged molecules in the gas. The first is a precursor for atomic layer or chemical vapour deposition, a fragment of one or the product of its earlier exchanges, and the other a co-reactant, etchant, by-product or radical that it may meet. Such reactions run where doses overlap, and are only analogues of those on a surface. The reaction was listed by rule, so the same pair may react faster in another way, and its molecules may never have been made. Each is taken as a monomer, though some, such as BH3 and many of Al's, dimerise. Formulas show which atoms are joined, and no multiple bonds.", "method": {"program": "PySCF 2.15.1, in Gaussian basis sets with density fitting. Elements beyond Kr have scalar-relativistic core potentials, and lighter ones no relativity.", "search": "The learned potential OrbMol-v2 searched each molecule's shapes, conformers and spins. It sought the path from random guesses with the bonds half made, and by drawing the free molecules together, and followed each saddle down on both sides. Isomers of one complex are taken to interconvert freely.", "structures": "The lowest few forms of each molecule and the lowest path's saddles were relaxed in ωB97X-D3(BJ), in def2-TZVP with def2-SVP on C and H. So were that path's intermediates, and the reactants' complex and the deepest one where the potential binds them by over 34 kJ/mol, in one whole spin. That functional also gave the harmonic vibrations (by finite differences), the dipoles, the Mayer bond orders and the Hirshfeld charges, whose free atoms are spherical, spin-restricted Hartree–Fock ones.", "energies": "Single points on those structures in def2-TZVPD, with no counterpoise correction. ωB97M-V is the main method, and each molecule has the spin that is lowest in it. Open shells are unrestricted, and so is a singlet saddle, pair's complex or molecule with a partly filled d shell, where ωB97X-D3(BJ) finds that lower. Those states were tested for stability only in that functional, from which the others start. The d⁰ molecules of Cr, Ru and Os were tested too, unless a doubt says otherwise, but are taken as open shells only where all four functionals prefer that by 8 kJ/mol or more, since exact exchange favours it. Other singlet molecules are restricted and untested. r²SCAN has no exact exchange, and usually puts barriers too low. Spin–orbit coupling is left out, but for the levels of free O, OH and halogen atoms, which are from separate first-order PBE0 runs in our DFT code.", "CCSD(T)": "On restricted Hartree–Fock orbitals with a frozen core, in def2-TZVPP, plus MP2's change on going to def2-QZVPP. It isn't extrapolated to a complete basis. Transition metals' outer s and p shells, and the d shells of Ga to Br and In to I, are correlated in these valence bases with no counterpoise correction, which overbinds their saddles and complexes (by up to 26 kJ/mol, or 39%, in a few tests in MP2).", "thermal_terms": "Ideal gases at 1 bar, of rigid rotors with unscaled harmonic vibrations, each in one conformer. The entropy of modes under about 100 cm⁻¹ is damped by Grimme's formula. All the methods share these terms."}, "known_errors": ["Against measurements on small molecules, ωB97M-V missed three of our five marks. Its reaction enthalpies are off by 7 kJ/mol on average (8%) in 27 cases with no transition metal, which passed, and by 20 (24%) in 14 with one, which missed. Its 16 rates of abstraction are off threefold on average, which passed. Its 12 other rates are off twentyfold, and their changes between like cases by 106%, which missed. The worst are its only two of transition metals: Ti(NMe2)4 with NH3 is ten million times too slow, for no known reason, and Fe(CO)4 with H2, which changes spin, 20,000 times too fast. Its 20 activation energies are off by 7 kJ/mol (42%), which missed. In that order CCSD(T), which lacks that Ti case, is off by 6%, 16%, elevenfold, eightfold and 21%. Four more cases have no calculated rate. Nearly all the rates are of silanes and germanes, and none is of Mo, W, Ru, Rh or Ir, nor of an exchange between centres, a silylation, an addition to an oxo or a transfer of O.", "In 47 random cases with a rate, most of them small, a separate search from other random starts gave one over ten times higher in 1 (2%), by 300,000 times, and over ten times lower in 2.", "DFT refines only the potential's lowest saddle for a stage, unless that fails. "], "molecules": {"CrO2Cl2": {"spin": "singlet", "charges_e": ["Cr +0.70"], "dipole_D": 0.34, "symmetry_number": 2}, "Si2H6": {"spin": "singlet", "reacting_bonds": ["Si–Si 2.33 Å, order 0.95"], "charges_e": ["Si +0.20"], "dipole_D": 0.0, "symmetry_number": 6}, "Cr(SiH3O)2Cl2": {"spin": "triplet", "reacting_bonds": ["Si–O 1.67 Å, order 0.97"], "charges_e": ["Cr +0.68", "Si +0.40", "Si +0.40"], "dipole_D": 1.89, "symmetry_number": 1}}, "the_parted_bond_in_the_product": "Si–Si 5.21 Å, order 0.00", "reaction_enthalpy_at_298_K_kJ_mol": {"ωB97M-V": -463.9, "PW6B95-D3(BJ)": -440.9, "PBE0-D3(BJ)": -421.4, "r²SCAN-D4": -342.5, "CCSD(T)": -376.3, "range": "121.4 kJ/mol, 30% of their mean size", "signs": "agree"}, "of_which_zero_point_kJ_mol": 9.2, "reaction_entropy_at_298_K_J_mol_K": -133.1, "ωB97M-V_reaction_free_energy_at_1_bar_kJ_mol": {"100 °C": -413.0, "200 °C": -397.9, "300 °C": -382.7, "400 °C": -367.5}, "doubts": ["A single product has to lose its energy in collisions, so at a reactor's low pressure the rate can be far lower, or the product may fall apart in another way.", "Some of these results are doubtful; see the notes after them."], "notes_on_the_results": {"doubts": ["DFT didn't confirm the potential's lowest saddle for a stage of the singlet path, so the one given is from its next, which was up to 39 kJ/mol higher.", "The rate is the singlet path's, which the products in their lowest spins can reach only by a change of spin. That crossing wasn't calculated, and can make it far slower, unless they can first form in that spin at little cost.", "The triplet path has no rate, and may lie lower, so the real rate may be far higher than the one given."]}, "run_times": ["search over shapes, conformers and spins, with the learned potential OrbMol-v2, 3 runs (5 to 13 atoms): 16 to 73 s each on 4 vCPUs (AMD EPYC, Intel Xeon).", "ωB97X-D3(BJ) relaxations and vibrations, and single points in four functionals, in PySCF, 3 runs (5 to 13 atoms): 191 to 6,424 s each on 8 vCPUs (AMD EPYC, Intel Xeon).", "ωB97X-D3(BJ) relaxations and vibrations, and single points in four functionals, in PySCF (8 atoms): 60 s on 4 vCPUs (AMD EPYC).", "search for a reaction's path, with the learned potential OrbMol-v2, 4 runs (13 atoms): 310 to 692 s each on 16 vCPUs (AMD EPYC).", "ωB97X-D3(BJ) saddle search and vibrations, and single points in four functionals, in PySCF (13 atoms): 26,734 s on 8 vCPUs (AMD EPYC).", "CCSD(T) in a triple-zeta basis, and MP2 in that and a quadruple-zeta one, in PySCF (13 atoms): 259 s on 16 vCPUs (Intel Xeon).", "CCSD(T) in a triple-zeta basis, and MP2 in that and a quadruple-zeta one, in PySCF (5 atoms): 278 s on 8 vCPUs (AMD EPYC).", "CCSD(T) in a triple-zeta basis, and MP2 in that and a quadruple-zeta one, in PySCF (8 atoms): 59 s on 4 vCPUs (AMD EPYC).", "CCSD(T) in a triple-zeta basis, and MP2 in that and a quadruple-zeta one, in PySCF (13 atoms): 20,413 s on 32 vCPUs (AMD EPYC)."]}